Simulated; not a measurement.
{"material": "P6₃mc CdSe(10-10) on Pnma MgB₄(100)", "family": "junctions of semiconductors and insulators", "design": {"substrate": "MgB4", "film": "CdSe", "fit": 1}, "method": "One abrupt interface between two stoichiometric slabs in vacuum, at 0 K, with the film strained to the substrate. Indices are on the axes of each space group's standard setting. Each crystal was relaxed beforehand in r²SCAN+rVV10 in VASP. The learned potential PET-MAD ranked its faces and endings, and with D3 chose the arrangement, and but for magnetic metals and some other magnets set the film's thinning and inner displacements and each slab's far face, which DFT holds as they are. r²SCAN+rVV10 in our DFT code (PAW, 480 eV, dipole correction) relaxed up to 6 Å on each side of the interface, and the same atoms of each slab alone, for up to three pairs of endings. The values are those of the pair with the highest work of separation less the cost of its two cuts, which is the potential's less what the bare slabs gain in DFT. Band edges are those of the unstrained bulk crystals in HSE06, plus any spin–orbit shift, lined up by the atoms' potentials in each slab's middle, and followed to the interface along any field there. The spin–orbit shifts of CdSe are from r²SCAN in VASP. A bare slab's levels follow its field only until a band edge reaches the Fermi level, but the dipole follows it all the way, as the joined cell's levels do.", "check_against_measurements": {"summary": "The valence offsets were compared with published measurements on 103 pairs, whatever face was measured, and the conduction offsets on 40, many of them derived from measured gaps. They were 0.91 and 0.93 eV off (root mean square). Half of the valence offsets were within 0.38 eV, but 19 missed by over 1 eV, and the worst by 3.9 eV. Sorted afterwards, those with a face that is said to be made neutral by a partly filled plane, or with a warning of a field, did no better than predicting no change, and those with a gap of over 6 eV were about 1.2 eV off. The work and the dipole are unchecked. About a fifth of the library was added after this comparison: most of its magnets, ordered alloys and semimetals, every crystal of over 24 atoms, and those with Pr, Nd or a noble gas.", "properties": {"valence offset": {"bar": "missed, with a mean error in a change of 0.92 eV, against a bar of 0.35 and 1.76 for predicting no change", "least_change_taken_as_resolved": "0.95 eV"}, "conduction offset": {"bar": "missed, with a mean error in a change of 0.70 eV, against a bar of 0.35 and 1.42 for predicting no change", "least_change_taken_as_resolved": "0.95 eV"}}}, "warnings": ["Nothing tests how far the two crystals would react in time, or whether this interface could be grown. Other faces, endings or oxygen contents can give very different values."], "caution": "Some of these results are doubtful; see the notes after them.", "substrate": {"formula": "MgB4", "space_group": "Pnma", "lattice_lengths_A": [5.467, 4.377, 7.393], "face": "(100)", "cells_in_the_ending": 1, "outer_planes_before_relaxing": "MgB, B₂ at 0.5 Å, B at 1.0 Å, B at 1.3 Å", "on_the_relaxed_bare_face": "each element's outermost atom lies at a depth of 0.0 Å for B and 0.0 Å for Mg", "hse06_gap_eV": 0.66, "r2scan_rvv10_gap_without_spin_orbit_coupling_eV": 0.44, "spin_orbit_coupling_included": false, "bare_ionisation_energy_eV": null, "bare_electron_affinity_eV": null}, "film": {"formula": "CdSe", "space_group": "P6_3mc", "lattice_lengths_A": [4.328, 4.328, 7.049], "face": "(10-10)", "cells_in_the_ending": 1, "outer_planes_before_relaxing": "CdSe, CdSe at 1.2 Å", "on_the_relaxed_bare_face": "each element's outermost atom lies at a depth of 0.0 Å for Se and 0.8 Å for Cd", "note": "The lattice lengths are the unstrained crystal's, and the bare levels the strained film's.", "hse06_gap_eV": 1.46, "r2scan_rvv10_gap_without_spin_orbit_coupling_eV": 1.08, "spin_orbit_coupling_included": true, "bare_ionisation_energy_eV": 6.21, "bare_electron_affinity_eV": 4.76}, "fit": "1 cell of CdSe(10-10) on 1 of MgB₄(100), with [1-210] along [010], in 32.4 Å² and 104 atoms; the film is strained by +4.9% and +1.1% in the plane and −2.8% along its normal", "values": {"valence_offset_eV": -1.96, "conduction_offset_eV": -1.16, "work_of_separation_J_per_m2": 0.9, "shortest_distance_across_A": 2.54, "interface_dipole_eV": 1.29, "alignment": "a broken gap (type III), with the lower conduction edge in CdSe and the higher valence edge in MgB₄"}, "standard_errors": {"valence_offset_eV": 0.2, "conduction_offset_eV": 0.2, "interface_dipole_eV": 0.2}, "definitions": {"valence_offset_eV": "The film's valence edge less the substrate's.", "conduction_offset_eV": "The film's conduction edge less the substrate's.", "work_of_separation_J_per_m2": "The energy to part the interface into two relaxed slabs, with the film still strained.", "shortest_distance_across_A": "The shortest distance between an atom of the substrate and one of the film.", "interface_dipole_eV": "How far joining raises the film's levels against the substrate's, from where a common vacuum level puts them.", "standard_errors": "Rough allowances for tied endings, a field in a slab, charge in r²SCAN's bands or a semimetal's gap on the k-mesh. They aren't statistical, and leave out the method's own error."}, "search": ["the learned potential PET-MAD, with D3's dispersion, relaxed 32 placings, and has a work of separation of 0.94 J/m² for this one", "MgB₄ ends, before relaxing and in one cell of its face, in MgB, B₂ at 0.5 Å, B at 1.0 Å, B at 1.3 Å", "CdSe ends, before relaxing and in one cell of its face, in CdSe, CdSe at 1.2 Å"], "other_endings": [], "bonding": "shortest distance across 2.54 Å (Se–Mg, the film's atom first); contacts within 1.17 times their covalent radii and 0.7 Å of both atoms' shortest: Se–Mg 3.1 per nm² at 2.54 Å, Cd–B 6.2 per nm² at 2.63–2.67 Å", "structure": {"cell_A": [[4.377, 0.0, 0.0], [0.0, 7.393, 0.0], [0.0, 0.0, 56.0]], "symbols": "Mg B B B B B B B B Mg Mg B B B B B B B B Mg Mg B B B B B B B B Mg Mg B B B B B B B B Mg Mg B B B B B B B B Mg Mg B B B B B B B B Mg Mg B B B B B B B B Mg Mg B B B B B B B B Mg Cd Se Cd Se Cd Se Cd Se Cd Se Cd Se Cd Se Cd Se Cd Se Cd Se Cd Se Cd Se", "substrate_atoms": 80, "positions_from_the_learned_potential_A": [[1.1, 6.39, 6.83], [1.09, 2.84, 6.83], [0.28, 4.25, 6.86], [1.9, 4.25, 6.86], [1.09, 1.24, 7.32], [3.28, 5.04, 7.29], [4.12, 0.55, 8.08], [2.45, 0.55, 8.08], [3.28, 6.38, 8.37], [3.28, 2.72, 8.05], [1.1, 4.65, 9.13], [1.09, 1.08, 9.15], [0.25, 6.91, 9.45], [1.93, 6.91, 9.45], [1.09, 2.53, 10.01], [3.28, 6.22, 10.23], [4.12, 3.22, 10.74], [2.45, 3.23, 10.74], [3.28, 4.79, 11.2], [3.28, 1.03, 11.24], [1.09, 6.37, 11.73], [1.09, 2.6, 11.77], [0.25, 4.16, 12.21], [1.93, 4.16, 12.21], [1.09, 1.13, 12.69], [3.28, 4.82, 13.01], [4.12, 0.46, 13.49], [2.44, 0.46, 13.49], [3.28, 6.3, 13.93], [3.28, 2.67, 13.97], [1.09, 4.72, 14.46], [1.09, 1.09, 14.5], [0.25, 6.93, 14.95], [1.93, 6.93, 14.95], [1.09, 2.57, 15.42], [3.28, 6.27, 15.74], [4.12, 3.23, 16.22], [2.44, 3.23, 16.22], [3.28, 4.79, 16.66], [3.28, 1.03, 16.71], [1.09, 6.37, 17.19], [1.09, 2.6, 17.23], [0.25, 4.16, 17.68], [1.93, 4.16, 17.68], [1.09, 1.13, 18.16], [3.28, 4.82, 18.48], [4.12, 0.46, 18.95], [2.44, 0.46, 18.95], [3.28, 6.3, 19.4], [3.28, 2.67, 19.44], [1.09, 4.72, 19.93], [1.09, 1.09, 19.97], [0.25, 6.93, 20.41], [1.93, 6.93, 20.41], [1.09, 2.57, 20.89], [3.28, 6.27, 21.21], [4.12, 3.23, 21.69], [2.44, 3.23, 21.69], [3.28, 4.79, 22.13], [3.28, 1.03, 22.17], [1.09, 6.38, 22.77], [1.09, 2.63, 22.73], [0.26, 4.17, 23.17], [1.93, 4.17, 23.17], [1.09, 1.19, 23.68], [3.28, 4.87, 23.9], [4.13, 0.49, 24.44], [2.44, 0.5, 24.44], [3.28, 6.33, 24.76], [3.29, 2.72, 24.83], [1.09, 4.72, 25.88], [1.09, 1.05, 25.53], [0.25, 6.9, 25.85], [1.93, 6.9, 25.85], [1.09, 2.39, 26.6], [3.28, 6.18, 26.57], [4.11, 3.19, 27.06], [2.46, 3.19, 27.06], [3.28, 4.59, 27.11], [3.28, 0.96, 27.42], [3.28, 6.79, 48.41], [3.28, 4.36, 49.17], [1.09, 3.59, 47.92], [1.09, 0.79, 47.89], [1.09, 7.25, 45.37], [1.09, 4.55, 45.4], [3.28, 3.58, 44.22], [3.28, 0.87, 44.24], [3.27, 7.28, 41.77], [3.28, 4.57, 41.75], [1.09, 3.58, 40.58], [1.09, 0.87, 40.6], [1.09, 7.28, 38.12], [1.09, 4.57, 38.11], [3.28, 3.58, 36.93], [3.28, 0.87, 36.95], [3.27, 7.28, 34.48], [3.28, 4.57, 34.46], [1.09, 3.6, 33.28], [1.09, 0.9, 33.37], [1.09, 7.26, 30.93], [1.09, 4.6, 30.78], [3.28, 3.64, 29.62], [3.28, 0.95, 29.93]], "relaxed_positions_A": [[1.1, 6.39, 6.83], [1.09, 2.84, 6.83], [0.28, 4.25, 6.86], [1.9, 4.25, 6.86], [1.09, 1.24, 7.32], [3.28, 5.04, 7.29], [4.12, 0.55, 8.08], [2.45, 0.55, 8.08], [3.28, 6.38, 8.37], [3.28, 2.72, 8.05], [1.1, 4.65, 9.13], [1.09, 1.08, 9.15], [0.25, 6.91, 9.45], [1.93, 6.91, 9.45], [1.09, 2.53, 10.01], [3.28, 6.22, 10.23], [4.12, 3.22, 10.74], [2.45, 3.23, 10.74], [3.28, 4.79, 11.2], [3.28, 1.03, 11.24], [1.09, 6.37, 11.73], [1.09, 2.6, 11.77], [0.25, 4.16, 12.21], [1.93, 4.16, 12.21], [1.09, 1.13, 12.69], [3.28, 4.82, 13.01], [4.12, 0.46, 13.49], [2.44, 0.46, 13.49], [3.28, 6.3, 13.93], [3.28, 2.67, 13.97], [1.09, 4.72, 14.46], [1.09, 1.09, 14.5], [0.25, 6.93, 14.95], [1.93, 6.93, 14.95], [1.09, 2.57, 15.42], [3.28, 6.27, 15.74], [4.12, 3.23, 16.22], [2.44, 3.23, 16.22], [3.28, 4.79, 16.66], [3.28, 1.03, 16.71], [1.09, 6.37, 17.19], [1.09, 2.6, 17.23], [0.25, 4.16, 17.68], [1.93, 4.16, 17.68], [1.09, 1.13, 18.16], [3.28, 4.82, 18.48], [4.12, 0.46, 18.95], [2.44, 0.46, 18.95], [3.28, 6.3, 19.4], [3.28, 2.67, 19.44], [1.09, 4.72, 19.93], [1.09, 1.09, 19.97], [0.25, 6.93, 20.41], [1.93, 6.93, 20.41], [1.09, 2.57, 20.89], [3.28, 6.27, 21.21], [4.12, 3.23, 21.69], [2.44, 3.23, 21.69], [3.28, 4.79, 22.13], [3.28, 1.03, 22.17], [1.09, 6.33, 22.91], [1.09, 2.63, 22.72], [0.26, 4.18, 23.13], [1.93, 4.18, 23.13], [1.09, 1.19, 23.68], [3.28, 4.86, 23.89], [4.12, 0.51, 24.46], [2.44, 0.51, 24.46], [3.28, 6.31, 24.79], [3.28, 2.78, 24.85], [1.09, 4.95, 26.71], [1.09, 1.08, 25.52], [0.25, 6.9, 25.84], [1.94, 6.9, 25.84], [1.09, 2.39, 26.65], [3.28, 6.17, 26.6], [4.09, 3.13, 27.16], [2.47, 3.13, 27.16], [3.28, 4.56, 27.21], [3.28, 0.91, 27.48], [3.28, 6.77, 48.48], [3.28, 4.34, 49.25], [1.09, 3.58, 47.99], [1.09, 0.77, 47.97], [1.09, 7.23, 45.45], [1.09, 4.53, 45.47], [3.28, 3.57, 44.3], [3.28, 0.86, 44.32], [3.28, 7.26, 41.84], [3.28, 4.55, 41.83], [1.09, 3.57, 40.65], [1.09, 0.86, 40.67], [1.09, 7.26, 38.2], [1.09, 4.55, 38.18], [3.28, 3.57, 37.01], [3.28, 0.86, 37.02], [3.28, 7.26, 34.55], [3.28, 4.55, 34.54], [1.09, 3.59, 33.34], [1.09, 0.89, 33.47], [1.09, 7.25, 31.03], [1.09, 4.59, 30.84], [3.28, 3.61, 29.66], [3.28, 0.92, 30.02]], "largest_force_eV_per_A": 0.062}, "notes_on_the_results": {"warnings": ["The slab of MgB₄ carries a field, by which its levels are put 0.29 eV higher at the interface than in its middle. The values are less sure for that.", "Alone, the slab of MgB₄ has states deep in its gap, as a face that isn't fully reconstructed does. Its bare levels, the dipole and the work may therefore be far from a real surface's, and so may the line-up where the crystals hardly bond.", "In r²SCAN's narrower gaps the two crystals' bands overlap, so charge that passes between them may make the offsets too small.", "The joined cell has rearranged, moving an atom of Mg in MgB₄ by 1.3 Å, and another search could end elsewhere.", "Alone, the slab of MgB₄ has rearranged, moving an atom of Mg by 1.4 Å, much as in the joined cell. Its bare levels are that slab's, and the work is measured against it."], "why_null": "Values of bare_ionisation_energy_eV and bare_electron_affinity_eV that aren't known to be sound are left out."}, "run_times": ["structure search with the learned potential PET-MAD and D3 (104 atoms): 295 s on 16 vCPUs (AMD EPYC).", "r²SCAN+rVV10 potentials and edges of a bulk crystal in our DFT code, 2 runs (4 to 20 atoms): 4 to 6 s each on 16 vCPUs (AMD EPYC).", "HSE06 band edges of a bulk crystal in our DFT code, 2 runs (4 to 20 atoms): 6 to 26 s each on 16 vCPUs (AMD EPYC, Intel Xeon).", "r²SCAN+rVV10 relaxation of a slab in our DFT code, 3 runs (24 to 104 atoms): 30 to 548 s each on 16 vCPUs (AMD EPYC, Intel Xeon).", "r²SCAN+rVV10 single point of a slab in our DFT code, 3 runs (24 to 104 atoms): 37 to 113 s each on 16 vCPUs (AMD EPYC, Intel Xeon).", "HSE06 band edges of MgB₄, at listed points and over the zone, in our DFT code (20 atoms): 13 s on 16 vCPUs (AMD EPYC).", "HSE06 band edges of CdSe, at listed points and over the zone, in our DFT code (4 atoms): 12 s on 16 vCPUs (Intel Xeon)."]}